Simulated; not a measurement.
{"formula": "RaAsS3", "space_group": "P2_1/c", "property": "orbital make-up of the electronic states", "method": {"name": "r²SCAN+rVV10, with Löwdin's projections of the states", "program": "our DFT code", "known_error": "In our tests on 61 crystals, our DFT code and VASP agreed within 0.05 eV on a centre and 1 point on a share nine times in ten, but another choice of orbitals often changes a share by 10 to 60% of itself, and typically moves a centre by 0.1 eV, or by 0.3 for an early metal's d and 0.7 for a metal's p."}, "notes": ["Our DFT code projects the states on free atoms' orbitals, made orthogonal by Löwdin's method, and our own script averages over energy, so counts and shares are approximate.", "A shell's centre is the mean energy of the middle 80% of its filled states, over all its element's atoms, and its marks are the means around their 10% and 90% points. Its count includes its share of the bonds, so a formally empty shell has one too.", "Energies are from the valence-band top, and states are counted down to −17 eV. A shell may have gaps between its marks, so its centre is a mean and needn't be a level. Weight in a distant band can pull a mark far out, and the centre too.", "The shares of the highest filled and the lowest empty state are means over any states that are degenerate with them. Those within 0.3 eV can differ, since a flatter band nearby can outweigh that state.", "The rest of the states lies in shells that aren't named, such as most elements' outer s, or in no orbital, as between the atoms. Most metals' empty p shells aren't projected on, so their neighbours' counts and shares take in part of that weight.", "The empty d shell of Ra is projected on for the shares, and not for the counts.", "The d shell of Ra is wide enough to take in part of the neighbours' states, so its weight in the filled states can be too high.", "The values leave out spin–orbit coupling.", "The remaining notes are on the crystal's structure and ground state.", "Nearly all the compounds of Ra from which the hull is built are copies of like elements' compounds, so a missing competing phase is likelier than usual.", "The gap in r²SCAN+rVV10 is typically 20 to 30% too narrow, by our tests."], "caution": "The crystal's structure or ground state is in some doubt; see the notes after the results.", "structure": {"cell": {"a": 6.964, "b": 7.913, "c": 12.293, "beta": 123.12}, "sites": [["Ra", "4e", 0.2076, 0.098, 0.2493], ["As", "4e", 0.1173, 0.62, 0.065], ["S", "4e", 0.1325, 0.1975, 0.9588], ["S", "4e", 0.2921, 0.794, 0.4752], ["S", "4e", 0.3277, 0.525, 0.2597]], "relaxed_in": "r²SCAN+rVV10", "starting_structure": "a guess, made by putting other elements into another crystal's structure, with its cell estimated from like compounds, by learned potentials and a fit to DFT's volumes"}, "values": {"filled_shells": {"As 4s": {"electrons_per_atom": 1.4, "centre_eV": -12.28, "lower_mark_eV": -15.2, "upper_mark_eV": -6.6}, "As 4p": {"electrons_per_atom": 2.9, "centre_eV": null, "lower_mark_eV": null, "upper_mark_eV": -2.4}, "S 3p": {"electrons_per_atom": 4.8, "centre_eV": -1.62, "lower_mark_eV": -4.9, "upper_mark_eV": -0.4}}, "shares_within_0.3_eV_of_the_valence_band_top_percent": {"S 3p": 86, "As 4p": 5, "Ra 6d": 3, "As 4s": 1, "the rest": 4}, "shares_within_0.3_eV_of_the_conduction_band_bottom_percent": {"S 3p": 56, "As 4s": 28, "Ra 6d": 5, "As 4p": 4, "the rest": 7}, "shares_of_the_highest_filled_state_percent": {"S 3p": 86, "As 4p": 6, "Ra 6d": 3, "As 4s": 1, "the rest": 3}, "shares_of_the_lowest_empty_state_percent": {"S 3p": 56, "As 4s": 29, "Ra 6d": 4, "As 4p": 4, "the rest": 7}}, "ground_state": {"method": "r²SCAN+rVV10", "program": "our DFT code", "energy_above_hull_meV_per_atom": 1, "magnetic_order": "none"}, "notes_on_the_results": {"notes": ["Part of As 4p lies far down, among the s bands, which pull its lower mark down to −12.3 eV, and can pull its centre too, which comes out at −6.03 eV, so neither is given as a value.", "The remaining notes are on the crystal's structure and ground state.", "The crystal's relaxation moved far from the starting structure."]}, "run_times": {"this_property": ["Our DFT code, r²SCAN+rVV10 single point with density of states, 2 runs (20 atoms, 48 k-points, 336-point k-mesh for the density of states): 66 s to 2.0 min each on 16 vCPUs (Intel Xeon).", "Of these, the runs added for the analysis of the shells (methods run: r²SCAN+rVV10) used 33 vCPU-minutes.", "Of these, the runs added for the analysis of the band edges (methods run: r²SCAN+rVV10) used 18 vCPU-minutes.", "A calculation may also rest on runs that weren't added for it."]}}